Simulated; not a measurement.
{"series": "Adsorption of thiophene on monoclinic HfO₂(-111)", "what_changes": "how the surface is ended", "about": "These values are gathered from the members' own records, and the series may have further members that aren't given here. A pair of members is compared in the methods that have both. The methods disagree on it if two put it in opposite orders, each by more than any stated margin, and it's otherwise too close to tell if one is within that margin. Signs are counted likewise. A percentage is null where the mean size is within the margin. Agreement between methods doesn't show that they're right.", "quantities": [{"quantity": "adsorption energy, in eV", "methods_and_checks": ["Plane-wave PAW DFT, with one adsorbate in a periodic slab's cell. A learned potential proposed the poses, r²SCAN+rVV10 relaxed the best, and the other functionals took its lowest structure, which they relaxed again on metals and left as it was elsewhere, so another form may be lower in them. Each value is for the lowest structure found in which the adsorbate stays whole, counted from the clean slab and the free adsorbate, and is negative for binding. A member that reacted in every start, or in effect in its lowest structure, is missing. Reactions weren't searched for and no barrier was calculated, so a member with no remark on a lower product may be only metastable too. Members can also differ in their cell, as each one's coverage shows, and unlike surfaces in their slab's thickness and in how fully they're ended."], "members": [{"member": "bare monoclinic HfO₂(-111)", "note": "0.8 per nm²; S bonded to the surface's Hf at 3.07 Å; its class is unchecked against measurements", "r²SCAN+rVV10": -1.07, "rev-vdW-DF2": -0.87, "RPBE-D3": -0.83, "HSE06-D3": -1.18, "ωB97M-V": -1.17}, {"member": "fluorinated monoclinic HfO₂(-111), with 18.3 F per nm²", "note": "0.8 per nm²; S partly bonded to the surface's Hf at 3.35 Å, with 1 Hf–F bond of the slab opened; counted from a metastable form of the clean slab; its class is unchecked against measurements", "r²SCAN+rVV10": -0.63, "rev-vdW-DF2": -0.47, "RPBE-D3": -0.42, "HSE06-D3": -0.75, "ωB97M-V": -0.67}, {"member": "hydroxylated monoclinic HfO₂(-111), with 2.3 terminal OH and 2.3 bridging OH per nm²", "note": "0.8 per nm²; S bonded to the surface's Hf at 2.92 Å; its class is unchecked against measurements", "r²SCAN+rVV10": -0.87, "rev-vdW-DF2": -0.7, "RPBE-D3": -0.73, "HSE06-D3": -0.99, "ωB97M-V": -0.91}], "agreement": {"margin": 0.05, "all methods": {"on_each_member's_sign": {"agree": 3, "disagree": 0}, "on_each_pair's_order": {"agree": 3, "disagree": 0}}, "rev-vdW-DF2 against r²SCAN+rVV10": {"on_each_member's_sign": {"agree": 3, "disagree": 0}, "on_each_pair's_order": {"agree": 3, "disagree": 0}, "mean_difference": 0.177, "mean_absolute_difference_as_percent_of_the_mean_size": 20.6, "mean_absolute_difference_in_changes_between_members_as_percent_of_their_mean_size": 9.1}, "RPBE-D3 against r²SCAN+rVV10": {"on_each_member's_sign": {"agree": 3, "disagree": 0}, "on_each_pair's_order": {"agree": 3, "disagree": 0}, "mean_difference": 0.197, "mean_absolute_difference_as_percent_of_the_mean_size": 23.0, "mean_absolute_difference_in_changes_between_members_as_percent_of_their_mean_size": 22.7}, "HSE06-D3 against r²SCAN+rVV10": {"on_each_member's_sign": {"agree": 3, "disagree": 0}, "on_each_pair's_order": {"agree": 3, "disagree": 0}, "mean_difference": -0.117, "mean_absolute_difference_as_percent_of_the_mean_size": 13.6, "mean_absolute_difference_in_changes_between_members_as_percent_of_their_mean_size": 2.3}, "ωB97M-V against r²SCAN+rVV10": {"on_each_member's_sign": {"agree": 3, "disagree": 0}, "on_each_pair's_order": {"agree": 3, "disagree": 0}, "mean_difference": -0.06, "mean_absolute_difference_as_percent_of_the_mean_size": 7.0, "mean_absolute_difference_in_changes_between_members_as_percent_of_their_mean_size": 13.6}}}]}